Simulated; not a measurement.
{"film": "amorphous Ga–Zn oxide (Ga:Zn = 1:1)", "defect": "an added N₂ molecule", "series": "N₂ molecules in amorphous Ga–Zn oxide (Ga:Zn = 1:1), from site to site", "method": "Plane-wave PAW DFT in our DFT code, at the one k-point (¼, ¼, ¼) and at the film's own fixed lattice. r²SCAN found the structures, with the middle of a smooth cutoff at 330 eV in the searches and then at 540 eV. HSE06, DD-PBE0 and HISS are single points at those structures, at 510 eV. DD-PBE0 has 1/ε∞ = 0.306 of exact exchange, by the film's calculated ε∞, and HISS is a double range-separated hybrid. An even number of electrons was relaxed without spin, and then tested for a lower magnetic state in r²SCAN, but not in the hybrids. \"HSE06, relaxed\" is no single point, but has each structure converged again in HSE06. At each charge DFT relaxed starting structures about the site. Where a first round of those gave a form of the wanted sort, with an even number of electrons, a learned potential proposed more. The lowest form of that sort was taken, which needn't be the lowest in the cell. Where hops were searched, it then settled, step by step, into any lower minimum that it reaches with its charge kept, either over less than 0.2 eV or, if that minimum is no hop away, by a way no higher than its lowest hop. The film wasn't annealed about it. Only whole, neutral N₂ was searched. The first starts lay within about 3.5 Å of the chosen O, and were followed wherever they relaxed to. No dispersion correction was added, which would lower a molecule's energy in the film. Its turning and rattling are treated as harmonic vibrations, which is crude in a wide void. A formation energy counts from the free molecule at rest. The edges are from a 2×2×2 mesh through Γ. Electrons that spread over more than a quarter of the atoms are the band's, and give no value. Atoms' charges and spins, lengths and harmonic wavenumbers are r²SCAN's, the last with all but the defect's own atoms held. A free energy adds the ideal gases, those atoms' modes and an O₂'s spin states, less the chosen O's three modes for each O of the film that those atoms include or replace, and no other change in the film's vibrations or edges. To see whether the glass itself had relaxed, each of r²SCAN's forms was undone and relaxed, which can miss a gain. A form one hop away wasn't, and may include one. It's the end of a hop that was recorded, and others may end lower. In, Ga and Zn count as bonded to O, F or N within 2.65, 2.35 and 2.5 Å, and to Cl within 0.35 more. Two anions are bonded within 2.1 Å, or 2.3 with Cl. A metal's count of O leaves out an added O₂. Its bond to O is broken or made if it passes that length by 0.15 Å on both sides. Coordinates are in Å from the middle of the defect's anions, or from the O that has most of a lone hole, as are a form's distances to the chosen site and to other forms. The film's change leaves out any atom that is added or taken out, with its bonds.", "film's_making": "The film is modelled by 8 cubic, periodic and stoichiometric cells of 162 atoms, with no surface and no hydrogen of their own. A learned potential cooled each from a melt, at 10 K/ps from 1,900 to 700 K, at no pressure. r²SCAN relaxed the cells to zero pressure, though a cube keeps a shear stress of about 1 GPa, and aged them: it put a vacancy (neutral, and +2) or a proton at each O, or a hydride beside each metal atom, relaxed, undid that and relaxed again, and kept any form that was over 0.04 eV lower with no O–O or metal–metal bond. A wider search can still find lower ones. A sputtered or ALD film isn't made so, and its structure may differ.", "known_errors": "At 30 sites of ten such defects in three compositions, r²SCAN's search was repeated with up to twice the starts and other random shakes. Of their 55 forms, 51 kept their energy within 0.05 eV. The other four differed by 0.3 to 0.5 eV (20 to 35% of r²SCAN's mean gap), two each way, so a search can miss a lower form. In cells four times as large, relaxed again in r²SCAN at the lower cutoff and with no new search, 55 formation energies moved by 0.13 eV, and 39 levels by 0.12 (root mean squares; both about 9% of that gap). Those of charged added O, of two holes and of two trapped electrons moved by up to 0.5. At the same structures, 16 r²SCAN levels differed in VASP by 0.04 eV, and 47 formation energies by 0.08 (root mean squares; 3 and 6% of that gap).", "lab_check": "No energy or level of this defect in an amorphous film was compared with a measurement, so those and their trends with composition are unchecked.", "cell": {"atoms": "Ga36 Zn36 O90", "side_Å": 12.66, "film's_density_g/cm³": 5.17}, "site": "cell 6, site 73, an O that was chosen beside its cell's widest void", "cell's_gap_eV": {"r²SCAN": 1.76, "HSE06": 2.97, "DD-PBE0": 4.23, "HISS": 3.91, "HSE06, relaxed": 2.98}, "charges": [{"charge": "0", "starting_structures": "27", "it_is": "an N₂ molecule", "bonds": ["N–N at 1.094 Å"], "its_anions": [{"atom": "N", "its_metals_(and_how_many_O_each_has)": "none", "Bader_charge_e": -0.01}, {"atom": "N", "its_metals_(and_how_many_O_each_has)": "Zn at 2.29 Å (3 O)", "Bader_charge_e": -0.08}], "from_the_chosen_site_Å": 2.24, "film's_change": {"furthest_move": "O by 0.54 Å", "move_over_0.5_Å": "1 O"}, "atoms_within_3.5_Å_xyz": "N 0.27 -0.25 -0.40; N -0.27 0.25 0.40; O -2.50 0.08 -0.69; O 1.83 1.57 -1.06; Zn -0.36 1.76 2.11; O -1.30 -2.07 1.34; Ga 2.80 0.60 0.22; O 2.57 -1.16 0.73; Ga -1.86 1.03 -2.15; Ga -2.69 -1.56 0.23; O 0.43 -2.65 -1.58; O 0.11 0.16 3.11; Zn 1.83 -0.51 2.55; O -0.64 -0.01 -3.17; O 2.36 1.28 1.86; O -0.73 2.51 -1.97; Ga 0.73 3.11 -0.80; Ga 0.56 -1.41 -2.93; Zn 1.90 -2.69 -0.29; O 0.07 3.18 0.95", "its_own_atoms'_wavenumbers_cm⁻¹": [2382, 278, 265, 234, 199, 155], "formation_energy_eV": {"r²SCAN": 1.35, "HSE06": 1.76, "DD-PBE0": 1.7, "HISS": 1.64, "HSE06, relaxed": 1.75}, "to_add_for_a_free_energy_eV": {"against": "1 bar of N₂", "100 °C": 0.63}}], "note_on_the_runs": "A run of rough relaxations has up to four, with the time of all and the steps of the longest.", "run_times": ["rough r²SCAN relaxations of a search, in our DFT code, 9 runs (162 to 164 atoms): 56 to 1,323 s each on 4 vCPUs (AMD EPYC, Intel Xeon).", "relaxations with a learned potential, and not DFT (164 atoms): 5 s on one shared H100.", "r²SCAN relaxation and single point, in our DFT code, 2 runs (162 to 164 atoms): 254 to 550 s each on 8 vCPUs (AMD EPYC, Intel Xeon).", "single points in HSE06, DD-PBE0, HISS, with the search for lower states, in our DFT code, 2 runs (162 to 164 atoms): 39 to 62 s each on one H100.", "HSE06 relaxation and single point, in our DFT code, 2 runs (162 to 164 atoms): 20 to 21 s each on one H100.", "r²SCAN force constants by finite differences, in our DFT code, 2 runs (162 to 164 atoms): 211 to 428 s each on 8 vCPUs (AMD EPYC, Intel Xeon).", "the molecule N₂ in each method, with its modes, in our DFT code (2 atoms): 127 s on 8 vCPUs (AMD EPYC).", "single points in r²SCAN, HSE06, DD-PBE0, HISS, with the search for lower states, in our DFT code (162 atoms): 131 s on one H100.", "single points in HSE06, with the search for lower states, in our DFT code (162 atoms): 38 s on one H100."]}